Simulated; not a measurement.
{"formula": "LuY3O6", "space_group": "C2", "property": "elastic stiffness", "method": {"name": "r²SCAN, from the stresses under strains of about 1% with the atoms relaxed, at 0 K", "program": "dft", "known_error": "In our tests of r²SCAN on semiconductors and insulators without moments, the bulk modulus was typically 6% from the measured one (167 crystals), and the shear modulus 4%, mostly too high (57)."}, "notes": ["The constants are the independent ones, in Voigt's notation, with x along a and y in the plane of a and b.", "The first three moduli are a polycrystal's, as Hill's means of Reuss's and Voigt's bounds, and they give the sound speeds and the Debye temperature. The hydrostatic bulk modulus is a single crystal's, in the limit of zero pressure. The minimum conductivity is Cahill's estimate of what vibrations alone would carry in the same solid fully disordered, at high temperature, and isn't the crystal's.", "An elastically stable crystal can still have unstable vibrations.", "The remaining notes are on the crystal's structure and ground state.", "The gap in r²SCAN is typically 20 to 30% too narrow, by our tests."], "structure": {"cell": {"a": 14.913, "b": 10.548, "c": 10.543, "beta": 134.99}, "sites": [["Lu", "2a", 0, 0, 0], ["Lu", "2a", 0, 0.498, 0], ["Lu", "4c", 0.249, 0.2819, 0.2166], ["Y", "2b", 0, 0.0636, 0.5], ["Y", "2b", 0, 0.5656, 0.5], ["Y", "4c", 0.0009, 0.2808, 0.2478], ["Y", "4c", 0.0005, 0.7827, 0.7504], ["Y", "4c", 0.2174, 0.5319, 0.4671], ["Y", "4c", 0.2187, 0.0319, 0.969], ["Y", "4c", 0.249, 0.7819, 0.2809], ["O", "4c", 0.0959, 0.6501, 0.2038], ["O", "4c", 0.0981, 0.4119, 0.4879], ["O", "4c", 0.0995, 0.1517, 0.995], ["O", "4c", 0.1017, 0.9104, 0.7087], ["O", "4c", 0.128, 0.9249, 0.2778], ["O", "4c", 0.1285, 0.423, 0.9793], ["O", "4c", 0.1301, 0.1409, 0.4787], ["O", "4c", 0.1305, 0.6427, 0.7814], ["O", "4c", 0.1395, 0.8818, 0.0202], ["O", "4c", 0.1409, 0.1842, 0.7626], ["O", "4c", 0.1417, 0.3798, 0.2587], ["O", "4c", 0.1432, 0.6863, 0.5239]], "relaxed_in": "r²SCAN", "starting_structure": "a guess, made by putting other elements into another crystal's structure, and relaxing or resizing it with learned potentials"}, "values": {"bulk_modulus_GPa": 153, "shear_modulus_GPa": 68.0, "young_modulus_GPa": 178, "poisson_ratio": 0.31, "elastically_stable": true, "elastic_constants_GPa": {"C11": 248, "C12": 115, "C13": 95.2, "C22": 228, "C23": 115, "C33": 248, "C44": 76.6, "C55": 57.1, "C66": 76.6, "C15": 0.2, "C25": 0.0, "C35": 0.2, "C46": -0.6}, "density_g_per_cm3": 6.09, "hydrostatic_bulk_modulus_GPa": 153, "bulk_modulus_bounds_GPa": [153, 153], "shear_modulus_bounds_GPa": [67.3, 68.7], "universal_anisotropy_index": 0.1, "bulk_over_shear_modulus": 2.24, "young_moduli_along_x_y_z_GPa": [183, 152, 183], "linear_compressibilities_along_x_y_z_per_TPa": [2.18, 2.19, 2.18], "longitudinal_sound_speed_km_per_s": 6.32, "transverse_sound_speed_km_per_s": 3.34, "mean_sound_speed_km_per_s": 3.74, "debye_temperature_K": 455, "minimum_lattice_thermal_conductivity_W_per_m_K": 1.2}, "ground_state": {"method": "r²SCAN", "program": "dft", "energy_above_hull_meV_per_atom": 2, "magnetic_order": "none"}, "run_times": {"this_property": ["r²SCAN relaxation in a fixed cell for the elastic constants, 9 runs (40 atoms, 32 k-points): from 43 s (3 steps) to 83 s (4 steps) on 16 vCPUs (AMD EPYC), summing to 9.2 min."]}}